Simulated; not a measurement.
{"series": "Local modes of C_O–Ti_Hf(-2) across hosts", "what_changes": "the host", "about": "These values are gathered from the members' own records, and the series may have further members that aren't given here. A pair of members is compared in the methods that have both. The methods disagree on it if two put it in opposite orders, each by more than any stated margin, and it's otherwise too close to tell if one is within that margin. Signs are counted likewise. A percentage is null where the mean size is within the margin. Agreement between methods doesn't show that they're right.", "quantities": [{"quantity": "the harmonic wavenumber of the highest local vibrational mode of the defect's light atoms and their neighbours, in cm⁻¹", "methods_and_checks": ["Plane-wave PAW DFT in VASP, by finite displacements, in cells of 64 to 224 sites. Each method relaxes the defect itself, on one fixed lattice. A mode counts as local only outside the host's phonon bands, so a defect with none may still vibrate faster than one whose mode lies in a gap between them. Another method's value is for the mode that is highest in r²SCAN, though it may not be that method's own highest. It's r²SCAN's value times their ratio, which may be from a smaller cell or fewer k-points. A small v is a vacancy. For modes of heavier atoms, r²SCAN passed a check against 45 measured lines in semiconductors, with none in an oxide. It found no mode for one. Its harmonic values of the rest were 2.0% off on average and 9% at worst, and its changes between defects in one host were 8% off, with the right sign in 269 of the 270 that were over 3%. HSE06 was about 2% off, and PBEsol and RPBE 3 to 4% too low."], "members": [{"member": "Hf₀.₅Zr₀.₅O₂ in hafnia's polar orthorhombic form, with Hf and Zr in alternate (001) planes", "note": "In r²SCAN it lies 12% above the host's phonon bands. The light atom with the largest share is C (79%), which is nearest to Ti at 1.88 Å and Zr at 2.16 Å.", "r²SCAN": 874.0, "HSE06": 898.0, "PBEsol": 845.0, "RPBE": 859.0}, {"member": "polar orthorhombic HfO₂", "note": "In r²SCAN it lies 14% above the host's phonon bands. The light atom with the largest share is C (81%), which is nearest to Ti at 1.86 Å and Hf at 2.16 Å.", "r²SCAN": 896.0, "HSE06": 918.0, "PBEsol": 867.0, "RPBE": 884.0}], "agreement": {"margin": 10.0, "all methods": {"on_each_member's_sign": {"agree": 2, "disagree": 0}, "on_each_pair's_order": {"agree": 1, "disagree": 0}}, "HSE06 against r²SCAN": {"on_each_member's_sign": {"agree": 2, "disagree": 0}, "on_each_pair's_order": {"agree": 1, "disagree": 0}, "mean_difference": 23.0, "mean_absolute_difference_as_percent_of_the_mean_size": 2.6, "mean_absolute_difference_in_changes_between_members_as_percent_of_their_mean_size": 9.1}, "PBEsol against r²SCAN": {"on_each_member's_sign": {"agree": 2, "disagree": 0}, "on_each_pair's_order": {"agree": 1, "disagree": 0}, "mean_difference": -29.0, "mean_absolute_difference_as_percent_of_the_mean_size": 3.3, "mean_absolute_difference_in_changes_between_members_as_percent_of_their_mean_size": 0.0}, "RPBE against r²SCAN": {"on_each_member's_sign": {"agree": 2, "disagree": 0}, "on_each_pair's_order": {"agree": 1, "disagree": 0}, "mean_difference": -13.5, "mean_absolute_difference_as_percent_of_the_mean_size": 1.5, "mean_absolute_difference_in_changes_between_members_as_percent_of_their_mean_size": 13.6}}}]}